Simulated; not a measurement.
{"formula": "FrLi2P", "space_group": "Pmmn", "property": "band gap", "method": {"name": "HSE06, without phonons or spin–orbit coupling, but for the values that name the coupling", "program": "dft", "known_error": "In our tests on 150 semiconductors to which it gave 1 to 4 eV, HSE06 missed the measured gap by 0.3 eV on average, and was up to about 1 eV too narrow in ionic ones."}, "notes": ["The change that spin–orbit coupling makes to the gap is from HSE06 made self-consistent with it.", "The remaining notes are on the crystal's structure and ground state.", "Nearly all the compounds of Fr from which the hull is built are copies of like elements' compounds, so a missing competing phase is likelier than usual."], "structure": {"origin_choice": 2, "cell": {"a": 4.362, "b": 6.903, "c": 6.741}, "sites": [["Fr", "2a", 0.25, 0.25, 0.0909], ["Li", "4e", 0.25, 0.0661, 0.574], ["P", "2b", 0.25, 0.75, 0.3838]], "relaxed_in": "r²SCAN+rVV10", "starting_structure": "a guess, made by putting other elements into another crystal's structure, with its cell estimated from like compounds, by learned potentials and a fit to DFT's volumes"}, "values": {"band_gap_eV": 1.17, "gap_type": "direct", "valence_top_at": "Γ", "conduction_bottom_at": "Γ", "least_direct_gap_eV": 1.17, "band_gap_with_spin_orbit_eV": 1.17, "least_direct_gap_with_spin_orbit_eV": 1.17}, "ground_state": {"method": "r²SCAN+rVV10", "program": "dft", "energy_above_hull_meV_per_atom": 0, "band_gap_eV": 0.89, "band_gap_with_spin_orbit_eV": 0.91, "magnetic_order": "none"}, "run_times": {"this_property": ["HSE06 single point with band energies (8 atoms, 64 k-points, bands at 2 k-points): 11 s on 16 vCPUs (AMD EPYC).", "HSE06 single point (8 atoms, 16 k-points): 4 s on 16 vCPUs (AMD EPYC).", "HSE06+SOC single point (8 atoms, 16 k-points): 1.7 min on 16 vCPUs (AMD EPYC).", "Together these used 31 vCPU-minutes."]}}